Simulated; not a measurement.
{"series": "Mn clusters on TiN(111), with a full layer of NH in the places of the next N", "what_changes": "the number of atoms", "about": "These values are gathered from the members' own records, and the series may have further members that aren't given here. A pair of members is compared in the methods that have both. The methods disagree on it if two put it in opposite orders, each by more than any stated margin, and it's otherwise too close to tell if one is within that margin. Signs are counted likewise. A percentage is null where the mean size is within the margin. Agreement between methods doesn't show that they're right.", "quantities": [{"quantity": "heaped less flat, for the whole cluster (positive if flat is lower), in eV", "methods_and_checks": ["Slab DFT in our DFT code, on the lowest flat and heaped clusters that a search with learned potentials and DFT found. Each semilocal method relaxed those, and any hybrid's or VASP's values are single points. A positive binding is a gain. One that breaks or much stretches a bond of the slab counts as reacted, and is used only where no other was found, or where most clusters react. A cluster is heaped if an atom sits on top of others, or stands over 1.2 Å above one and clearly further from the slab, so an upright one counts. Any other is called flat, and can be tilted, puckered or even three-dimensional. Either may be a saddle. This method missed our own marks against measurements. In r²SCAN+rVV10, dimers' binding on metals had a median error of 47% (0.09 eV; always guessing the measured median gives 34%), too strong in 6 of 14, with the right sign in 10 of 11 changes over 0.1 eV. Lone atoms' binding, nearly all on metals, had a median error of 26% (0.53 eV; always guessing the measured median gives 15%), too strong in 21 of 26, with the right sign in 48 of 62 changes over 0.1 eV. Whether the flat cluster of six is the lower gave the observed wetting in 50 of 59 pairs, and wrongly said 'wets' in 9 and 'does not wet' in 0, while guessing that metals alone are wetted gets 50. No nitride, silica or passivated face was among these. The search can miss a form's lowest cluster, and the slab, its mesh or a sheet's cell can be too small. A search of twice the effort from another seed, on 25 random pairs whose surface mostly stays intact, ended over 0.1 eV lower for 8 of 129 structures and as much higher for 1 (by at most 1.2 eV, or 11% of that one's binding against free atoms). It found 6 forms that the first hadn't, and missed 3. With a denser mesh (and a metal one layer thicker) or a wider sheet, the binding per atom of 12 clusters of four against free atoms moved by at most 0.09 eV (2%). Heaped less flat moved by at most 0.11 eV (10% of its mean size), but for one case whose new search missed the lowest heap, by 2.0 eV."], "members": [{"member": "2 atoms", "note": "A reacted structure lies 1.4 eV lower in r²SCAN+rVV10. Its own record lists doubts.", "r²SCAN+rVV10": 1.31, "RPBE": 0.42}, {"member": "3 atoms", "note": "A reacted structure lies 1.9 eV lower in r²SCAN+rVV10. Its own record lists doubts.", "r²SCAN+rVV10": 0.55, "RPBE": -0.03, "PBEsol": 1.6}, {"member": "4 atoms", "note": "A reacted structure lies 1.3 eV lower in r²SCAN+rVV10. Its own record lists doubts.", "r²SCAN+rVV10": -0.02, "RPBE": -0.61, "PBEsol": 0.3}, {"member": "5 atoms", "note": "A reacted structure lies 3.8 eV lower in r²SCAN+rVV10. Its own record lists doubts.", "r²SCAN+rVV10": -0.07, "RPBE": -0.83}], "agreement": {"margin": 0.05, "all methods": {"on_each_member's_sign": {"agree": 2, "disagree": 1, "too_close_to_tell": 1}, "on_each_pair's_order": {"agree": 5, "disagree": 0, "too_close_to_tell": 1}}, "RPBE against r²SCAN+rVV10": {"on_each_member's_sign": {"agree": 2, "disagree": 0, "too_close_to_tell": 2}, "on_each_pair's_order": {"agree": 5, "disagree": 0, "too_close_to_tell": 1}, "mean_difference": -0.705, "mean_absolute_difference_as_percent_of_the_mean_size": 144.6, "mean_absolute_difference_in_changes_between_members_as_percent_of_their_mean_size": 23.4}, "PBEsol against r²SCAN+rVV10": {"on_each_member's_sign": {"agree": 1, "disagree": 0, "too_close_to_tell": 1}, "on_each_pair's_order": {"agree": 1, "disagree": 0}, "mean_difference": 0.685, "mean_absolute_difference_as_percent_of_the_mean_size": 240.4, "mean_absolute_difference_in_changes_between_members_as_percent_of_their_mean_size": 128.1}}}, {"quantity": "binding of the last atom, against a lone adatom, in eV", "methods_and_checks": ["Slab DFT in our DFT code, on the lowest flat and heaped clusters that a search with learned potentials and DFT found. Each semilocal method relaxed those, and any hybrid's or VASP's values are single points. A positive binding is a gain. One that breaks or much stretches a bond of the slab counts as reacted, and is used only where no other was found, or where most clusters react. A cluster is heaped if an atom sits on top of others, or stands over 1.2 Å above one and clearly further from the slab, so an upright one counts. Any other is called flat, and can be tilted, puckered or even three-dimensional. Either may be a saddle. This method missed our own marks against measurements. In r²SCAN+rVV10, dimers' binding on metals had a median error of 47% (0.09 eV; always guessing the measured median gives 34%), too strong in 6 of 14, with the right sign in 10 of 11 changes over 0.1 eV. Lone atoms' binding, nearly all on metals, had a median error of 26% (0.53 eV; always guessing the measured median gives 15%), too strong in 21 of 26, with the right sign in 48 of 62 changes over 0.1 eV. Whether the flat cluster of six is the lower gave the observed wetting in 50 of 59 pairs, and wrongly said 'wets' in 9 and 'does not wet' in 0, while guessing that metals alone are wetted gets 50. No nitride, silica or passivated face was among these. The search can miss a form's lowest cluster, and the slab, its mesh or a sheet's cell can be too small. A search of twice the effort from another seed, on 25 random pairs whose surface mostly stays intact, ended over 0.1 eV lower for 8 of 129 structures and as much higher for 1 (by at most 1.2 eV, or 11% of that one's binding against free atoms). It found 6 forms that the first hadn't, and missed 3. With a denser mesh (and a metal one layer thicker) or a wider sheet, the binding per atom of 12 clusters of four against free atoms moved by at most 0.09 eV (2%). Heaped less flat moved by at most 0.11 eV (10% of its mean size), but for one case whose new search missed the lowest heap, by 2.0 eV."], "members": [{"member": "2 atoms", "note": "A reacted structure lies 1.4 eV lower in r²SCAN+rVV10. Its own record lists doubts.", "r²SCAN+rVV10": 0.17, "RPBE": 0.14}, {"member": "3 atoms", "note": "A reacted structure lies 1.9 eV lower in r²SCAN+rVV10. Its own record lists doubts.", "r²SCAN+rVV10": 0.07, "RPBE": 0.21}, {"member": "4 atoms", "note": "A reacted structure lies 1.3 eV lower in r²SCAN+rVV10. Its own record lists doubts.", "r²SCAN+rVV10": -0.1, "RPBE": 0.41, "PBEsol": -0.37}, {"member": "5 atoms", "note": "A reacted structure lies 3.8 eV lower in r²SCAN+rVV10. Its own record lists doubts.", "r²SCAN+rVV10": -0.3, "RPBE": -0.38}, {"member": "6 atoms", "note": "A reacted structure lies 5.0 eV lower in r²SCAN+rVV10. Its own record lists doubts.", "r²SCAN+rVV10": 0.06, "RPBE": 0.64}], "agreement": {"margin": 0.05, "all methods": {"on_each_member's_sign": {"agree": 4, "disagree": 1}, "on_each_pair's_order": {"agree": 5, "disagree": 4, "too_close_to_tell": 1}}, "RPBE against r²SCAN+rVV10": {"on_each_member's_sign": {"agree": 4, "disagree": 1}, "on_each_pair's_order": {"agree": 5, "disagree": 4, "too_close_to_tell": 1}, "mean_difference": 0.224, "mean_absolute_difference_as_percent_of_the_mean_size": 191.4, "mean_absolute_difference_in_changes_between_members_as_percent_of_their_mean_size": 167.6}}}]}